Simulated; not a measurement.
{"reaction": "HfCp2Cl2 + cyclo[OSiH2OSiH2OSiH2] → Hf(OSiH2OSiH2OSiH2(cyclo[CHCHCHCHCH]))CpCl2", "site": "cyclo[OSiH2OSiH2OSiH2] stands for a siloxane ring of three Si. The surface is silica.", "what": "Exchange, which opens the ring. It breaks Hf–C and Si–O, and makes Hf–O and Si–C.", "abbreviations": {"Cp": "cyclopentadienyl, C5H5"}, "about": "In area-selective deposition, unwanted growth often starts at a few sites or flaws of the surface that should stay bare. This is one first reaction at such a site, of a precursor, a fragment of one, an inhibitor, a co-reactant or a by-product. The second reactant is a small molecule that stands for one site of a surface, and its other groups only cap the bonds that would go on into the solid. It's free in the gas, so it lacks the solid's stiffness, crowding and neighbouring sites, and a cap that bends round and binds can set a value or a trend. Each molecule is taken as a monomer, though some dimerise, as many of Al's do. The entropies and rates are those of two free molecules, so they don't give a chance of sticking to a surface. The reaction was listed by rule, so the same pair may react faster in another way, and its molecules may never have been made. A complex may be held by a cap, and needn't be the lowest. Formulas show which atoms were joined at the start, and no multiple bonds.", "method": {"program": "PySCF 2.15.1, in Gaussian basis sets with density fitting. Elements beyond Kr have scalar-relativistic core potentials, and lighter ones no relativity.", "search": "The learned potential OrbMol-v2 searched each molecule's shapes, conformers and spins. It sought the path from random guesses with the bonds half made, and by drawing the free molecules together, and followed each saddle down on both sides. Isomers of one complex are taken to interconvert freely.", "structures": "The lowest few forms of each molecule and the lowest path's saddles were relaxed in ωB97X-D3(BJ), in def2-TZVP with def2-SVP on C and H. So were that path's intermediates, and the reactants' complex and the deepest one where the potential binds them by over 34 kJ/mol, in one whole spin. That functional also gave the harmonic vibrations (by finite differences), the dipoles, the Mayer bond orders and the Hirshfeld charges, whose free atoms are spherical, spin-restricted Hartree–Fock ones.", "energies": "Single points on those structures in def2-TZVPD, with no counterpoise correction. ωB97M-V is the main method, and each molecule has the spin that is lowest in it. Open shells are unrestricted, and so is a singlet saddle, pair's complex or molecule with a partly filled d shell, where ωB97X-D3(BJ) finds that lower. Those states were tested for stability only in that functional, from which the others start. The d⁰ molecules of Cr, Ru and Os were tested too, unless a doubt says otherwise, but are taken as open shells only where all four functionals prefer that by 8 kJ/mol or more, since exact exchange favours it. Other singlet molecules are restricted and untested. r²SCAN has no exact exchange, and usually puts barriers too low. Spin–orbit coupling is left out, but for the levels of free O, OH and halogen atoms, which are from separate first-order PBE0 runs in our DFT code.", "thermal_terms": "Ideal gases at 1 bar, of rigid rotors with unscaled harmonic vibrations, each in one conformer. The entropy of modes under about 100 cm⁻¹ is damped by Grimme's formula. All the methods share these terms.", "rates": "Transition-state theory from the free reactants over each saddle, with Eckart's tunnelling. That is in series with their meeting, as hard spheres 5 Å across, and with the products' parting, by detailed balance with such a meeting (or for a single product, with its falling apart at kT/h). They're forward rates, in the limit of high pressure, with any complex in a steady state. An error of 10 kJ/mol changes one eightfold at 300 °C. The shared entropies' error can be tenfold too, and isn't in the spread."}, "known_errors": ["Against measurements on small molecules, ωB97M-V missed three of our five marks. Its reaction enthalpies are off by 7 kJ/mol on average (8%) in 27 cases with no transition metal, which passed, and by 20 (24%) in 14 with one, which missed. Its 16 rates of abstraction are off threefold on average, which passed. Its 12 other rates are off twentyfold, and their changes between like cases by 106%, which missed. The worst are its only two of transition metals: Ti(NMe2)4 with NH3 is ten million times too slow, for no known reason, and Fe(CO)4 with H2, which changes spin, 20,000 times too fast. Its 20 activation energies are off by 7 kJ/mol (42%), which missed. In that order CCSD(T), which lacks that Ti case, is off by 6%, 16%, elevenfold, eightfold and 21%. Four more cases have no calculated rate. Nearly all the rates are of silanes and germanes, and none is of Mo, W, Ru, Rh or Ir, nor of an exchange between centres, a silylation, an addition to an oxo or a transfer of O.", "In 47 random cases with a rate, most of them small, a separate search from other random starts gave one over ten times higher in 1 (2%), by 300,000 times, and over ten times lower in 2.", "DFT refines only the potential's lowest saddle for a stage, unless that fails. ", "No site's model was checked against a measurement on a surface. So a small difference between two sites may be chance."], "molecules": {"HfCp2Cl2": {"spin": "singlet", "reacting_bonds": ["Hf–C 2.48 Å, order 0.39; summed over that group's 5 donor atoms, 1.80"], "charges_e": ["Hf +0.51"], "dipole_D": 4.73, "symmetry_number": 2}, "cyclo[OSiH2OSiH2OSiH2]": {"spin": "singlet", "reacting_bonds": ["Si–O 1.64 Å, order 1.11"], "charges_e": ["Si +0.51"], "dipole_D": 0.0, "symmetry_number": 6}, "Hf(OSiH2OSiH2OSiH2(cyclo[CHCHCHCHCH]))CpCl2": {"spin": "singlet", "reacting_bonds": ["Hf–O 1.94 Å, order 1.00", "Si–C 1.89 Å, order 0.91"], "charges_e": ["Hf +0.64", "Si +0.42"], "dipole_D": 3.41, "symmetry_number": 1}}, "the_parted_bond_in_the_product": "Hf–C 4.06 Å, order 0.00", "reaction_enthalpy_at_298_K_kJ_mol": {"ωB97M-V": 38.0, "PW6B95-D3(BJ)": 46.9, "PBE0-D3(BJ)": 29.2, "r²SCAN-D4": 27.8, "range": "19.1 kJ/mol, 54% of their mean size", "signs": "agree"}, "of_which_zero_point_kJ_mol": -4.1, "reaction_entropy_at_298_K_J_mol_K": -141.7, "ωB97M-V_reaction_free_energy_at_1_bar_kJ_mol": {"100 °C": 92.7, "200 °C": 109.4, "300 °C": 126.1, "400 °C": 143.0}, "paths": [{"whole_spin": "singlet", "tries": 160, "path": "The lowest that one search found. A lower one may exist.", "another_search": "Those tries were in two searches, and the other's path is 1.3 powers of ten slower at 300 °C in ωB97M-V.", "stages": [{"saddle_between": "the reactants' complex and the product, by descents in DFT", "imaginary_mode_cm-1": "122i", "enthalpy_over_the_free_reactants_at_298_K_kJ_mol": {"ωB97M-V": 146.6, "PW6B95-D3(BJ)": 133.0, "PBE0-D3(BJ)": 137.6, "r²SCAN-D4": 140.4, "range": "13.6 kJ/mol, 10% of their mean size", "signs": "agree"}, "of_which_zero_point_kJ_mol": 4.6, "entropy_at_298_K_J_mol_K": -208.7, "parting": ["Hf–C 2.55 Å, order 0.47; summed over that group's 5 donor atoms, 0.71", "Si–O 1.79 Å, order 0.71"], "forming": ["Hf–O 2.17 Å, order 0.42", "Si–C 2.36 Å, order 0.35"], "other_bonds_between_the_two": ["Hf–Si 2.95 Å, order 0.22", "Hf–H 2.18 Å, order 0.21", "C–Si 2.41 Å, order 0.36"], "charge_on_the_first_reactants_atoms_e": 0.04, "structure_Å": "Hf 0.00 0.00 0.00; C 0.66 -0.93 -2.86; H 0.19 -0.16 -3.47; C -0.03 -1.72 -1.89; H -1.11 -1.73 -1.78; C 0.86 -2.79 -1.52; H 0.63 -3.59 -0.82; C 2.06 -2.62 -2.19; H 2.95 -3.25 -2.10; C 1.96 -1.47 -3.03; H 2.68 -1.16 -3.78; C 0.22 -1.95 1.54; H 1.03 -2.66 1.37; C 0.28 -0.79 2.34; H 1.15 -0.41 2.88; C -0.98 -0.14 2.27; H -1.24 0.80 2.75; C -1.83 -0.92 1.45; H -2.86 -0.69 1.18; C -1.09 -2.03 0.99; H -1.45 -2.82 0.33; Cl 0.79 2.08 0.98; Cl -1.90 0.91 -1.15; O 4.16 0.63 0.91; Si 3.46 -0.75 0.38; H 3.07 -1.58 1.52; H 4.36 -1.46 -0.55; O 2.09 -0.32 -0.47; Si 2.11 0.68 -1.94; H 0.80 1.31 -1.55; H 2.22 1.08 -3.37; O 3.45 1.53 -1.46; Si 4.28 1.93 -0.10; H 3.72 3.13 0.56; H 5.70 2.13 -0.47"}], "lowest_complexes_found": [{"what": "the reactants' complex", "enthalpy_over_the_free_reactants_at_298_K_kJ_mol": {"ωB97M-V": -28.4, "PW6B95-D3(BJ)": -33.8, "PBE0-D3(BJ)": -26.4, "r²SCAN-D4": -21.5, "range": "12.3 kJ/mol, 45% of their mean size", "signs": "agree"}, "entropy_at_298_K_J_mol_K": -169.3, "parting": ["Hf–C 2.49 Å, order 0.40; summed over that group's 5 donor atoms, 1.85", "Si–O 1.64 Å, order 1.13"], "forming": ["Hf–O 4.83 Å, order 0.00", "Si–C 3.99 Å, order 0.00"], "charge_on_the_first_reactants_atoms_e": 0.1}]}], "rates": {"°C": [100, 200, 300, 400], "log10_rate_constant_cm3_per_molecule_and_s": {"ωB97M-V": [-37.8, -33.2, -30.2, -28.0], "PW6B95-D3(BJ)": [-35.9, -31.7, -28.9, -27.0], "PBE0-D3(BJ)": [-36.5, -32.2, -29.4, -27.3], "r²SCAN-D4": [-36.9, -32.5, -29.6, -27.5], "range": [1.9, 1.5, 1.3, 1.0]}, "ωB97M-V_log10_chance_per_collision": [-28.1, -23.6, -20.6, -18.5], "ωB97M-V_limited_at_300_°C_by": "a saddle", "ωB97M-V_tunnelling_factor_at_the_highest_saddle": [1.0, 1.0, 1.0, 1.0]}, "doubts": ["Some of these results are doubtful; see the notes after them."], "notes_on_the_results": {"doubts": ["The highest saddle is also held by another of the model's groups (Hf–H 2.18 Å, order 0.21). Unless that is a neighbouring group of the site itself, a surface may not offer it, so the saddle may lie too low."]}, "run_times": ["search over shapes, conformers and spins, with the learned potential OrbMol-v2, 2 runs (12 to 23 atoms): 23 to 182 s each on 4 vCPUs (AMD EPYC, Intel Xeon).", "ωB97X-D3(BJ) relaxations and vibrations, and single points in four functionals, in PySCF (23 atoms): 2,091 s on 16 vCPUs (AMD EPYC).", "ωB97X-D3(BJ) relaxations and vibrations, and single points in four functionals, in PySCF (12 atoms): 376 s on 8 vCPUs (AMD EPYC).", "search over shapes, conformers and spins, with the learned potential OrbMol-v2 (35 atoms): 338 s on 16 vCPUs (AMD EPYC).", "ωB97X-D3(BJ) relaxations and vibrations, and single points in four functionals, in PySCF (35 atoms): 11,762 s on 32 vCPUs (AMD EPYC).", "search for a reaction's path, with the learned potential OrbMol-v2, 2 runs (35 atoms): 2,291 to 2,556 s each on 16 vCPUs (AMD EPYC).", "ωB97X-D3(BJ) saddle search and vibrations, and single points in four functionals, in PySCF, 2 runs (35 atoms): 13,216 to 28,591 s each on 32 vCPUs (AMD EPYC).", "ωB97X-D3(BJ) relaxation of a complex, its vibrations, and single points in four functionals, in PySCF, 2 runs (35 atoms): 12,334 to 12,944 s each on 32 vCPUs (AMD EPYC, Intel Xeon)."]}